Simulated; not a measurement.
{"property": "ideal biaxial strength", "host": "GaSb", "host_structure": "zinc-blende", "load": "biaxial tension in (1 1 0)", "series": ["Ideal strengths of zinc-blende GaSb", "The ideal strength of zinc-blende crystals in biaxial tension in (1 1 0)"], "definition": "The crystal is stretched equally along x and y, in (1 1 0), as in a strained film. It is free along the normal, and its atoms relax. The stress is the mean of xx and yy. The x axis is along [0 0 1]. The ideal strength is the first peak of the true stress against the engineering strain, along a path that keeps the cell's periodicity and the symmetry that the load leaves. It is an upper bound for a crystal with no defects, and real ones usually fail far below it.", "method": "r²SCAN, PBEsol and RPBE each relaxed the crystal and followed its own path, in VASP 6.6.1 (a patched build), in a cell of 2 atoms with 4,096 k-points and Gaussian smearing of 0.1 eV. All values are from plane waves to 600 eV and the PAW datasets Ga_h and Sb_d_GW. Stresses were corrected for the basis's Pulay stress. An optimiser of ours relaxed whatever the load's symmetry leaves free, until what was left should change the stress by about 1% or 0.02 GPa, though a point, even the peak, can be some 6% high where the crystal is about to give way. The highest point was then nudged, within that symmetry, and relaxed again more tightly. A fall of under 2% or 0.03 GPa isn't counted as a peak. The peak is the highest calculated point, so its strain can be off by half a step, and its stress can be about 2% low. HSE06 is a single point at r²SCAN's peak, on 125 k-points. Its stress is the slope of its energy along that path, with r²SCAN's change to the finer mesh added, so it only estimates its own peak. The runs had no spin, and at the highest stress a start from parallel moments found no lower state. r²SCAN's path was tested near its highest stress, and further back if it was unstable there. The test took the phonons by finite displacements (Phonopy), at the 8 wavevectors of a supercell of 16 atoms with 64 k-points, and long waves in every direction from the elastic constants under that stress. It misses instabilities at other wavevectors, and any that has healed by that strain. Wavevectors are in the conventional cell's reciprocal vectors. Gaps are those on the k-mesh. There is no spin–orbit coupling, zero-point motion or temperature.", "known_errors": "Values of this sort haven't been checked against measurements. In a sample of cases, a finer k-mesh with less smearing moved most peaks by under 1%, but several metals' by up to 7%. Where a curve pauses, the mesh can also decide whether that pause counts as the first peak, and so change the value severalfold. Single points in a second code, our DFT code, on the same structures gave most peak stresses within 2%, and all over 1 GPa within 6%. Where PBEsol's peak was estimated in the same way as HSE06's, as a test, it missed that functional's own by 1% at the median, but by over 10% in a few cases.", "doubts": ["Some of these results are doubtful; see the notes after them."], "peak_stress_GPa": {"r2SCAN": 9.12, "PBEsol": 8.4, "RPBE": 6.69, "HSE06": 9.43}, "strain_at_the_peak_percent": {"r2SCAN": 16.0, "PBEsol": 14.0, "RPBE": 16.0}, "how_the_path_ends": {"r2SCAN, PBEsol and RPBE": "The stress passes through a smooth peak."}, "earlier_instability": "In r²SCAN no tested phonon or long wave is clearly unstable at a strain of 14.0%, where the stress is 98% of its highest.", "peak_stress_over_modulus_under_this_load_r2SCAN": 0.078, "unstrained_crystal": {"space_group": "F-43m (216)", "conventional_cell_to_which_the_indices_refer": {"r2SCAN": {"a_ang": 6.135}, "PBEsol": {"a_ang": 6.113}, "RPBE": {"a_ang": 6.283}}, "modulus_under_this_load_from_the_elastic_constants_r2SCAN_GPa": 117, "the_same_from_a_parabola_through_the_path's_first_three_points_r2SCAN_GPa": 117, "structure_r2SCAN": {"cell_ang": [[3.068, -2.169, 2.169], [3.068, 2.169, 2.169], [0.0, 0.0, 4.338]], "atoms_ang": ["Ga 0.000 0.000 0.000", "Sb 1.534 0.000 2.169"]}}, "path_r2SCAN": {"columns": ["strain_percent", "stress_GPa", "energy_meV_per_atom", "volume_change_percent", "strain_along_z_percent", "the_Ga–Sb_bond_that_stretches_most_ang", "gap_eV"], "rows": ["0.0 | 0.01 | 0.0 | 0.0 | 0.0 | 2.657 | 0.38", "0.8 | 0.92 | 1.3 | 1.2 | -0.4 | 2.672 | 0.23", "2.0 | 2.2 | 8.2 | 3.1 | -0.9 | 2.697 | 0.0", "4.0 | 4.13 | 31.6 | 6.4 | -1.7 | 2.741 | 0.06", "6.0 | 5.69 | 68.2 | 9.8 | -2.3 | 2.787 | 0.0", "8.0 | 6.94 | 115.8 | 13.3 | -2.9 | 2.833 | 0.0", "10.0 | 7.88 | 172.5 | 16.9 | -3.4 | 2.883 | 0.0", "12.0 | 8.49 | 235.8 | 20.7 | -3.8 | 2.938 | 0.0", "14.0 | 8.91 | 303.8 | 24.3 | -4.3 | 2.99 | 0.0", "16.0 | 9.12 | 375.2 | 27.8 | -5.0 | 3.042 | 0.0", "18.0 | 9.08 | 447.9 | 31.1 | -5.8 | 3.092 | 0.0"]}, "path_PBEsol_strain_percent_and_stress_GPa": "0.0 0.01; 0.8 0.87; 2.0 2.09; 4.0 3.88; 6.0 5.39; 8.0 6.56; 10.0 7.42; 12.0 8.03; 14.0 8.4; 16.0 8.23", "path_RPBE_strain_percent_and_stress_GPa": "0.0 -0.03; 0.8 0.7; 2.0 1.71; 4.0 3.14; 6.0 4.31; 8.0 5.23; 10.0 5.88; 12.0 6.33; 14.0 6.62; 16.0 6.69; 17.0 6.66; 18.0 6.42", "at_the_highest_stress_r2SCAN": {"space_group": "Imm2 (44)", "stresses_xx_yy_zz_yz_xz_xy_GPa_tension_positive": [8.92, 9.32, -0.01, 0.0, 0.0, 0.0], "bonds_in_the_cell_with_their_lengths_unstrained_and_here_ang": ["2 Ga–Sb: 2.66 to 3.04", "2 Ga–Sb: 2.66 to 2.77"], "structure": {"cell_ang": [[3.558, -2.516, 2.061], [3.558, 2.516, 2.061], [0.0, 0.0, 4.122]], "atoms_ang": ["Ga -0.035 0.000 0.000", "Sb 1.814 0.000 2.061"]}}, "gaps_there_on_HSE06's_mesh_eV": {"HSE06": 0.0, "r2SCAN": 0.0}, "notes_on_the_results": {"doubts": ["HSE06's estimate is rough, since on its coarser k-mesh the same estimate of r²SCAN's own stress is 5% off."]}, "run_times": ["r²SCAN relaxation of the crystal, in VASP (2 atoms): 235 s on 16 vCPUs (AMD EPYC).", "r²SCAN relaxations along the path, in VASP, 3 runs (2 atoms): 572 to 1,780 s each on 16 vCPUs (AMD EPYC, Intel Xeon).", "r²SCAN single point at the peak, and a trial of moments, in VASP (2 atoms): 603 s on 16 vCPUs (Intel Xeon).", "HSE06 single point at the peak, in VASP (2 atoms): 1,429 s on 32 vCPUs (AMD EPYC).", "r²SCAN single point at the peak, in VASP (2 atoms): 35 s on 16 vCPUs (AMD EPYC).", "r²SCAN phonons and stiffness of the unstrained crystal, in VASP (32 atoms): 6,868 s on 32 vCPUs (Intel Xeon).", "r²SCAN phonons and stiffness of the strained crystal, in VASP (16 atoms): 16,989 s on 32 vCPUs (AMD EPYC).", "PBEsol relaxation of the crystal, in VASP (2 atoms): 38 s on 16 vCPUs (AMD EPYC).", "PBEsol relaxations along the path, in VASP (2 atoms): 742 s on 16 vCPUs (AMD EPYC).", "RPBE relaxation of the crystal, in VASP (2 atoms): 53 s on 16 vCPUs (AMD EPYC).", "RPBE relaxations along the path, in VASP (2 atoms): 1,068 s on 16 vCPUs (AMD EPYC)."]}